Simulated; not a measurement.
{"material": "Fm-3m Rb₂S(110) on F-43m CuBr(110)", "family": "junctions of semiconductors and insulators", "design": {"substrate": "CuBr", "film": "Rb2S", "fit": 1}, "method": "One abrupt interface between two stoichiometric slabs in vacuum, at 0 K, with the film strained to the substrate. Indices are on the axes of each space group's standard setting. Each crystal was relaxed beforehand in r²SCAN+rVV10 in VASP. The learned potential PET-MAD ranked its faces and endings, and with D3 chose the arrangement, and but for magnetic metals and some other magnets set the film's thinning and inner displacements and each slab's far face, which DFT holds as they are. r²SCAN+rVV10 in our DFT code (PAW, 480 eV, dipole correction) relaxed up to 6 Å on each side of the interface, and the same atoms of each slab alone, for up to three pairs of endings. The values are those of the pair with the highest work of separation less the cost of its two cuts, which is the potential's less what the bare slabs gain in DFT. Band edges are those of the unstrained bulk crystals in HSE06, plus any spin–orbit shift from r²SCAN in VASP, lined up by the atoms' potentials in each slab's middle, and followed to the interface along any field there.", "check_against_measurements": {"summary": "The valence offsets were compared with published measurements on 103 pairs, whatever face was measured, and the conduction offsets on 40, many of them derived from measured gaps. They were 0.91 and 0.93 eV off (root mean square). Half of the valence offsets were within 0.38 eV, but 19 missed by over 1 eV, and the worst by 3.9 eV. Sorted afterwards, those with a face that is said to be made neutral by a partly filled plane, or with a warning of a field, did no better than predicting no change, and those with a gap of over 6 eV were about 1.2 eV off. The work and the dipole are unchecked. About a fifth of the library was added after this comparison: most of its magnets, ordered alloys and semimetals, every crystal of over 24 atoms, and those with Pr, Nd or a noble gas.", "properties": {"valence offset": {"bar": "missed, with a mean error in a change of 0.92 eV, against a bar of 0.35 and 1.76 for predicting no change", "least_change_taken_as_resolved": "0.95 eV"}, "conduction offset": {"bar": "missed, with a mean error in a change of 0.70 eV, against a bar of 0.35 and 1.42 for predicting no change", "least_change_taken_as_resolved": "0.95 eV"}}}, "known_limit": "Our DFT code often warns that a k-mesh, which is shifted off Γ, lacks the crystal's symmetry. For 107 bulk crystals with that warning, the HSE06 gaps were within 0.1 eV of VASP's. Its effect on the slabs is untested.", "warnings": ["Nothing tests how far the two crystals would react in time, or whether this interface could be grown. Other faces, endings or oxygen contents can give very different values."], "caution": "Some of these results are doubtful; see the notes after them.", "substrate": {"formula": "CuBr", "space_group": "F-43m", "lattice_lengths_A": [5.624, 5.624, 5.624], "face": "(110)", "cells_in_the_ending": 1, "outer_planes_before_relaxing": "CuBr, CuBr at 2.0 Å", "on_the_relaxed_bare_face": "each element's outermost atom lies at a depth of 0.0 Å for Br and 1.3 Å for Cu", "hse06_gap_eV": 2.19, "r2scan_rvv10_gap_without_spin_orbit_coupling_eV": 0.88, "spin_orbit_coupling_included": true, "bare_ionisation_energy_eV": 5.89, "bare_electron_affinity_eV": 3.7}, "film": {"formula": "Rb2S", "space_group": "Fm-3m", "lattice_lengths_A": [7.717, 7.717, 7.717], "face": "(110)", "cells_in_the_ending": 1, "outer_planes_before_relaxing": "Rb₂S, Rb₂S at 2.7 Å", "on_the_relaxed_bare_face": "each element's outermost atom lies at a depth of 0.0 Å for Rb and 0.2 Å for S", "note": "The lattice lengths are the unstrained crystal's, and the bare levels the strained film's.", "hse06_gap_eV": 2.96, "r2scan_rvv10_gap_without_spin_orbit_coupling_eV": 2.27, "spin_orbit_coupling_included": true, "bare_ionisation_energy_eV": 4.13, "bare_electron_affinity_eV": 1.17}, "fit": "1 cell of Rb₂S(110) on 2 of CuBr(110), with [1-10] along [001], in 44.7 Å² and 69 atoms; the film is strained by +3.1% and +3.1% in the plane and −2.5% along its normal", "values": {"valence_offset_eV": -1.19, "conduction_offset_eV": -0.42, "work_of_separation_J_per_m2": 0.7, "shortest_distance_across_A": 2.2, "interface_dipole_eV": -2.95, "alignment": "staggered (type II), with the lower conduction edge in Rb₂S and the higher valence edge in CuBr"}, "standard_errors": {}, "definitions": {"valence_offset_eV": "The film's valence edge less the substrate's.", "conduction_offset_eV": "The film's conduction edge less the substrate's.", "work_of_separation_J_per_m2": "The energy to part the interface into two relaxed slabs, with the film still strained.", "shortest_distance_across_A": "The shortest distance between an atom of the substrate and one of the film.", "interface_dipole_eV": "How far joining raises the film's levels against the substrate's, from where a common vacuum level puts them."}, "search": ["the learned potential PET-MAD, with D3's dispersion, relaxed 32 placings, and has a work of separation of 0.73 J/m² for this one", "CuBr ends, before relaxing and in one cell of its face, in CuBr, CuBr at 2.0 Å", "Rb₂S ends, before relaxing and in one cell of its face, in Rb₂S, Rb₂S at 2.7 Å"], "other_endings": [], "bonding": "shortest distance across 2.20 Å (S–Cu, the film's atom first); contacts within 1.17 times their covalent radii and 0.7 Å of both atoms' shortest: S–Cu 4.5 per nm² at 2.20–2.30 Å, Rb–Br 8.9 per nm² at 3.19–3.39 Å", "structure": {"cell_A": [[0.0, 5.624, 0.0], [-7.953, 0.0, 0.0], [0.0, 0.0, 53.76]], "symbols": "Cu Br Cu Br Cu Br Cu Br Cu Br Cu Br Cu Br Cu Br Cu Br Cu Br Cu Br Cu Br Cu Br Cu Br Cu Br Cu Br Cu Br Cu Br Cu Br Cu Br Cu Br Cu Br Cu Br Cu Br Rb Rb S Rb Rb S Rb Rb S Rb Rb S Rb Rb S Rb Rb S Rb Rb S", "substrate_atoms": 48, "positions_from_the_learned_potential_A": [[-1.96, 3.3, 8.22], [-3.95, 3.85, 6.96], [-3.96, 5.02, 9.0], [-1.97, 1.0, 9.1], [-1.98, 2.69, 10.78], [-3.97, 4.04, 11.21], [-3.98, 0.0, 13.04], [-1.99, 1.41, 13.04], [-1.99, 2.81, 15.02], [-3.98, 4.22, 15.02], [-3.98, 0.0, 17.01], [-1.99, 1.41, 17.01], [-1.99, 2.81, 19.0], [-3.98, 4.22, 19.0], [-3.98, 0.0, 20.99], [-1.99, 1.41, 20.99], [-1.99, 2.81, 22.98], [-3.98, 4.22, 22.98], [-4.12, 0.06, 25.14], [-2.0, 1.26, 24.8], [-1.5, 3.13, 26.36], [-3.72, 4.02, 26.87], [-3.17, 5.19, 29.14], [-1.63, 1.53, 28.28], [-5.94, 3.3, 8.22], [-7.93, 3.85, 6.96], [-7.94, 5.02, 9.0], [-5.95, 1.0, 9.1], [-5.96, 2.69, 10.78], [-7.95, 4.04, 11.21], [0.0, 0.0, 13.04], [-5.96, 1.41, 13.04], [-5.96, 2.81, 15.02], [0.0, 4.22, 15.02], [-7.95, 0.0, 17.01], [-5.96, 1.41, 17.01], [-5.96, 2.81, 19.0], [-7.95, 4.22, 19.0], [0.0, 0.0, 20.99], [-5.96, 1.41, 20.99], [-5.96, 2.81, 22.98], [0.0, 4.22, 22.98], [-0.32, 5.2, 25.19], [-6.14, 1.31, 24.9], [-5.01, 1.94, 26.9], [-7.4, 4.12, 27.11], [-0.74, 4.86, 28.95], [-5.36, 0.71, 28.95], [-7.88, 2.28, 46.8], [-3.57, 2.28, 46.8], [-1.75, 5.09, 46.56], [-3.8, 5.09, 44.05], [-7.64, 5.09, 44.06], [-5.72, 2.28, 44.22], [-7.73, 2.28, 41.45], [-3.7, 2.28, 41.45], [-1.74, 5.08, 41.45], [-3.76, 5.09, 38.79], [-7.67, 5.09, 38.79], [-5.71, 2.27, 38.79], [-7.73, 2.28, 36.13], [-3.7, 2.28, 36.13], [-1.74, 5.08, 36.13], [-3.82, 5.09, 33.5], [-7.61, 5.08, 33.5], [-5.71, 2.28, 33.53], [-7.58, 2.25, 30.74], [-3.5, 2.27, 31.0], [-1.74, 4.89, 30.91]], "relaxed_positions_A": [[-1.96, 3.3, 8.22], [-3.95, 3.85, 6.96], [-3.96, 5.02, 9.0], [-1.97, 1.0, 9.1], [-1.98, 2.69, 10.78], [-3.97, 4.04, 11.21], [-3.98, 0.0, 13.04], [-1.99, 1.41, 13.04], [-1.99, 2.81, 15.02], [-3.98, 4.22, 15.02], [-3.98, 0.0, 17.01], [-1.99, 1.41, 17.01], [-1.99, 2.81, 19.0], [-3.98, 4.22, 19.0], [-3.98, 0.0, 20.99], [-1.99, 1.41, 20.99], [-1.99, 2.81, 22.98], [-3.98, 4.22, 22.98], [-4.12, 0.06, 25.14], [-2.0, 1.26, 24.8], [-1.5, 3.13, 26.36], [-3.72, 4.02, 26.87], [-3.17, 5.19, 29.14], [-1.63, 1.53, 28.28], [-5.94, 3.3, 8.22], [-7.93, 3.85, 6.96], [-7.94, 5.02, 9.0], [-5.95, 1.0, 9.1], [-5.96, 2.69, 10.78], [-7.95, 4.04, 11.21], [0.0, 0.0, 13.04], [-5.96, 1.41, 13.04], [-5.96, 2.81, 15.02], [0.0, 4.22, 15.02], [-7.95, 0.0, 17.01], [-5.96, 1.41, 17.01], [-5.96, 2.81, 19.0], [-7.95, 4.22, 19.0], [0.0, 0.0, 20.99], [-5.96, 1.41, 20.99], [-5.96, 2.81, 22.98], [0.0, 4.22, 22.98], [-0.32, 5.2, 25.19], [-6.14, 1.31, 24.9], [-5.01, 1.94, 26.9], [-7.4, 4.12, 27.11], [-0.74, 4.86, 28.95], [-5.36, 0.71, 28.95], [-7.88, 2.28, 46.8], [-3.57, 2.28, 46.8], [-1.75, 5.09, 46.56], [-3.8, 5.09, 44.05], [-7.64, 5.09, 44.06], [-5.72, 2.28, 44.22], [-7.73, 2.28, 41.45], [-3.7, 2.28, 41.45], [-1.74, 5.08, 41.45], [-3.76, 5.09, 38.79], [-7.67, 5.09, 38.79], [-5.71, 2.27, 38.79], [-7.73, 2.28, 36.13], [-3.7, 2.28, 36.13], [-1.74, 5.08, 36.13], [-3.82, 5.09, 33.5], [-7.61, 5.08, 33.5], [-5.71, 2.28, 33.53], [-7.58, 2.25, 30.74], [-3.5, 2.27, 31.0], [-1.74, 4.89, 30.91]], "largest_force_eV_per_A": 0.074}, "notes_on_the_results": {"warnings": ["The joined cell has rearranged, moving an atom of Cu in CuBr by 1.3 Å, and another search could end elsewhere.", "Alone, the slab of CuBr has rearranged, moving an atom of Cu by 1.2 Å. Its bare levels are that slab's, and the work is measured against it."]}, "run_times": ["structure search with the learned potential PET-MAD and D3 (69 atoms): 119 s on 16 vCPUs (AMD EPYC).", "r²SCAN+rVV10 potentials and edges of a bulk crystal in our DFT code, 2 runs (2 to 3 atoms): 4 to 6 s each on 16 vCPUs (AMD EPYC).", "HSE06 band edges of a bulk crystal in our DFT code, 2 runs (2 to 3 atoms): 5 to 6 s each on 16 vCPUs (AMD EPYC).", "r²SCAN+rVV10 relaxation of a slab in our DFT code, 3 runs (21 to 69 atoms): 21 to 93 s each on 16 vCPUs (Intel Xeon).", "r²SCAN+rVV10 single point of a slab in our DFT code, 3 runs (21 to 69 atoms): 22 to 122 s each on 16 vCPUs (Intel Xeon)."]}